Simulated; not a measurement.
{"property": "segregation of a dopant, solute or vacancy to a planar fault", "host": "GaAs", "host_structure": "zinc-blende", "fault": "antiphase boundary on (1 1 0)", "guest": "interstitial H, at a charge of +1", "series": ["Interstitials at the antiphase boundary on (1 1 0) in zinc-blende GaAs"], "definition": "A segregation energy is that of the cell with the guest at a site, less that with it at the reference, 8.1 Å from the fault's middle. A negative one means that the fault binds the guest. The two elements change places across the boundary, so that as built like atoms bond, as many of each. As the clean fault relaxed, its two sides moved 0.3 Å sideways from the ideal structure's. The cell has a uniform background of opposite charge, and no free carriers. The record is for this charge alone, which needn't be the stable one.", "method": "r²SCAN in VASP 6.6.1, with plane waves and PAW, in a fixed periodic cell of 216 sites, in which the faults lie 18 Å apart and the guest 11.3 Å from its images. The learned potential PET-MAD, which knows no charge, relaxed 37 starts, in the empty spheres and bonds near the fault and far from it. r²SCAN relaxed every atom from 18 starts, among them the potential's lowest forms, shaken and without symmetry. It took the PAW files As, Ga and H, and our own optimiser moved the atoms. Any Bader charges are critic2's, on VASP's grid, and any moments are within the PAW spheres. The plane waves had a cutoff of 350 eV, with Gaussian smearing of 0.01 eV, and energies are taken to zero width. The k-mesh was 2×2×1, shifted off Γ. Each final structure was run with and without spin, unless it had closed shells and a gap of over 0.4 eV, and the lower state kept. HSE06 and PBEsol repeated the main sites as single points on r²SCAN's structures, at 350 and 350 eV. The structures were scaled by 1.002 for PBEsol, which brings the pure host to that functional's own volume. HSE06 began from r²SCAN's spin, at the one k-point (¼, ¼, ¼) and with a coarser grid for the orbitals, and its energies add r²SCAN's change from those to its own mesh and grid. There is no spin–orbit coupling, and no vibration or temperature. Neighbours are listed out to 3.00 Å, or to 1.22 times the nearest one's distance if that is more. The clean fault's and the perfect crystal's values are from smaller cells, with their own meshes and cutoffs. VASP's warning BRMIX is harmless where it comes from starting a charged cell with neutral atoms' densities.", "known_errors": "No segregation energy has been checked against a measurement. Wider or longer cells moved ten guests' energies by 0.003 eV (3%) on average, and at most by 0.019. A search with about three times the starts, and harder shakes, changed one of 32 cases drawn at random by over 0.01 eV: an interstitial H, by 0.08. None of those guests had a lone pair. Any checks and tests that are quoted were made in another program, our DFT code, on like cells. On 33 cases in semiconductors, the two programs' segregation energies differed on average by 0.005 eV (2%) in r²SCAN and 0.004 (2%) in HSE06, and at most by 0.04 of 1.5 eV.", "segregation_energy_on_the_lowest_site_found_in_the_fault's_own_layers_eV": {"r2SCAN": -0.781, "HSE06": -0.784, "PBEsol": -0.638}, "agreement": "The methods agree on the sign. They span 0.146, or 20% of their mean size.", "sites": [{"height_ang": 0.0, "segregation_energy_eV": {"r2SCAN": -0.781, "HSE06": -0.784, "PBEsol": -0.638}, "r2SCAN": {"neighbours_ang": "2 Ga at 1.657", "bader_charge_e": -0.4, "gap_on_a_mesh_that_misses_the_band_edges_eV": 1.13}}, {"height_ang": -1.03, "segregation_energy_eV": {"r2SCAN": -0.039}, "r2SCAN": {"neighbours_ang": "1 As at 1.538, 1 Ga at 1.868", "bader_charge_e": -0.3, "gap_on_a_mesh_that_misses_the_band_edges_eV": 0.97}}, {"height_ang": -1.8, "segregation_energy_eV": {"r2SCAN": -0.044}, "r2SCAN": {"neighbours_ang": "1 As at 1.556, 1 Ga at 1.882", "bader_charge_e": -0.3, "gap_on_a_mesh_that_misses_the_band_edges_eV": 0.88}}, {"height_ang": -2.28, "segregation_energy_eV": {"r2SCAN": -0.007}, "r2SCAN": {"neighbours_ang": "1 As at 1.538, 1 Ga at 1.861, 1 Ga at 2.972", "bader_charge_e": -0.3, "gap_on_a_mesh_that_misses_the_band_edges_eV": 1.12}}, {"height_ang": -3.07, "segregation_energy_eV": {"r2SCAN": 0.021}, "r2SCAN": {"neighbours_ang": "1 As at 1.538, 1 Ga at 1.853", "bader_charge_e": -0.3, "gap_on_a_mesh_that_misses_the_band_edges_eV": 0.98}}, {"height_ang": -4.04, "segregation_energy_eV": {"r2SCAN": 0.008}, "r2SCAN": {"neighbours_ang": "1 As at 1.540, 1 Ga at 1.874", "bader_charge_e": -0.3, "gap_on_a_mesh_that_misses_the_band_edges_eV": 0.93}}, {"height_ang": -4.13, "segregation_energy_eV": {"r2SCAN": 0.015}, "r2SCAN": {"neighbours_ang": "1 As at 1.548, 1 Ga at 1.833", "bader_charge_e": -0.3, "gap_on_a_mesh_that_misses_the_band_edges_eV": 1.06}}, {"height_ang": -5.03, "segregation_energy_eV": {"r2SCAN": 0.029}, "r2SCAN": {"neighbours_ang": "1 As at 1.536, 1 Ga at 1.856", "bader_charge_e": -0.3, "gap_on_a_mesh_that_misses_the_band_edges_eV": 1.04}}, {"height_ang": -7.04, "segregation_energy_eV": {"r2SCAN": 0.035}, "r2SCAN": {"neighbours_ang": "1 As at 1.537, 1 Ga at 1.855", "bader_charge_e": -0.3, "gap_on_a_mesh_that_misses_the_band_edges_eV": 1.08}}, {"height_ang": -8.02, "segregation_energy_eV": {"r2SCAN": 0.026}, "r2SCAN": {"neighbours_ang": "1 As at 1.538, 1 Ga at 1.855", "bader_charge_e": -0.3, "gap_on_a_mesh_that_misses_the_band_edges_eV": 1.14}}, {"height_ang": -8.12, "role": "the reference", "stands_at_eV": 0.0, "r2SCAN": {"neighbours_ang": "1 As at 1.539, 1 Ga at 1.868", "bader_charge_e": -0.3, "gap_on_a_mesh_that_misses_the_band_edges_eV": 1.04}}, {"height_ang": 9.01, "segregation_energy_eV": {"r2SCAN": 1.062}, "r2SCAN": {"neighbours_ang": "1 Ga at 1.651, 1 Ga at 2.452, 1 Ga at 2.474, 1 Ga at 2.486, 1 As at 2.860, 1 As at 2.865, 1 As at 2.885, 2 As at 2.907, 1 As at 2.913", "bader_charge_e": -0.4, "gap_on_a_mesh_that_misses_the_band_edges_eV": 0.0}}, {"height_ang": 9.04, "segregation_energy_eV": {"r2SCAN": 0.528}, "r2SCAN": {"neighbours_ang": "1 As at 1.524, 1 Ga at 2.596, 1 Ga at 2.602, 1 Ga at 2.616, 1 As at 2.812, 1 As at 2.821, 1 As at 2.833", "bader_charge_e": -0.2, "gap_on_a_mesh_that_misses_the_band_edges_eV": 0.79}}], "clean_fault_r2SCAN": {"energy_mJ_per_m2": 497, "expansion_along_the_normal_ang": 0.044, "volume_for_each_site_ang3": 22.86}, "perfect_crystal_r2SCAN": {"space_group": "F-43m (216)", "unstrained_cell_to_which_the_indices_refer": {"a_ang": 5.672, "b_ang": 5.672, "c_ang": 5.672, "alpha": 90.0, "beta": 90.0, "gamma": 90.0}, "bulk_modulus_at_fixed_shape_and_sites_GPa": 74, "unstrained_gap_on_its_own_denser_mesh_eV": 0.98}, "structures_r2SCAN": {"about": "The atoms are those nearest the guest, in Å from it, with z along the fault's normal.", "cell_ang": [[0.0, 11.344, 0.0], [-12.032, 0.0, 0.0], [0.0, 0.0, 36.183]], "at_a_height_of_0.0_ang": ["H 0.000 0.000 0.000", "Ga -0.018 1.027 -1.301", "Ga -0.018 -1.023 1.304", "As -0.020 -0.556 -3.119", "As -0.020 0.560 3.123", "As 2.055 -2.268 1.075", "As 2.055 2.271 -1.071", "As -2.091 -2.266 1.072", "As -2.092 2.269 -1.068", "Ga 2.012 -1.944 -3.030", "Ga 2.012 1.947 3.033", "As 1.983 -3.471 -1.062", "As 1.983 3.474 1.066", "Ga -2.051 -1.945 -3.030", "Ga -2.051 1.948 3.034", "As -2.021 -3.471 -1.063", "As -2.021 3.474 1.067", "Ga 4.011 0.733 -0.958", "Ga 4.011 -0.730 0.960", "Ga -4.050 -0.730 0.961", "Ga -4.050 0.732 -0.958"], "at_the_reference": ["H 0.000 0.000 0.000", "As 0.015 0.898 -1.250", "Ga 0.017 -1.056 1.541", "Ga -2.078 2.180 -0.959", "Ga 0.015 -0.781 -3.072", "Ga 2.109 2.177 -0.955", "As -2.044 -2.219 1.102", "As 2.079 -2.218 1.101", "As 0.016 0.694 3.197", "As -1.999 -2.162 -2.933", "As -4.000 0.668 -0.928", "As 2.029 -2.162 -2.933", "As -1.990 3.510 1.087", "As 4.033 0.668 -0.928", "As 2.022 3.511 1.088", "Ga -1.977 -3.594 -0.944", "Ga -4.010 -0.720 1.107", "Ga 2.009 -3.595 -0.944", "Ga -2.020 2.090 3.089", "Ga 4.044 -0.720 1.107", "Ga 2.052 2.090 3.090"]}, "run_times": ["r²SCAN relaxation of the perfect crystal, in VASP (2 atoms): 119 s on 16 vCPUs (AMD EPYC).", "a search of a boundary's structures on the learned potential PET-MAD (36 atoms): 44 s on 16 vCPUs (AMD EPYC).", "r²SCAN relaxation of a fault, with single points of it and of the perfect crystal, in VASP (36 atoms): 2,932 s on 32 vCPUs (AMD EPYC).", "a search of a guest's sites and forms on the learned potential PET-MAD (216 atoms): 288 s on 16 vCPUs (AMD EPYC).", "r²SCAN runs of the wide cell without a guest, in VASP, 2 runs (216 atoms): 786 to 3,442 s each on 32 vCPUs (AMD EPYC, Intel Xeon).", "r²SCAN relaxation and single point of a guest at one site, in VASP, 18 runs (217 atoms): 2,409 to 11,797 s each on 32 vCPUs (AMD EPYC, Intel Xeon).", "HSE06 single points on r²SCAN's structures, in VASP, 2 runs (217 atoms): 2,804 to 4,002 s each on 32 vCPUs (AMD EPYC).", "PBEsol search for the perfect crystal's volume, in VASP (2 atoms): 22 s on 16 vCPUs (Intel Xeon).", "PBEsol single points on r²SCAN's structures, in VASP, 2 runs (217 atoms): 281 to 286 s each on 32 vCPUs (AMD EPYC)."]}